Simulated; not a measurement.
{"series": "Adsorption of chlorinating gases on Ge(100)-(2×1), with one Cl on each dimer atom", "what_changes": "the gas", "about": "These values are gathered from the members' own records, and the series may have further members that aren't given here. A pair of members is compared in the methods that have both. The methods disagree on it if two put it in opposite orders, each by more than any stated margin, and it's otherwise too close to tell if one is within that margin. Signs are counted likewise. A percentage is null where the mean size is within the margin. Agreement between methods doesn't show that they're right.", "quantities": [{"quantity": "adsorption energy, in eV", "methods_and_checks": ["Plane-wave PAW DFT, with one adsorbate in a periodic slab's cell. A learned potential proposed the poses, r²SCAN+rVV10 relaxed the best, and the other functionals took its lowest structure, which they relaxed again on metals and left as it was elsewhere, so another form may be lower in them. Each value is for the lowest structure found in which the adsorbate stays whole, counted from the clean slab and the free adsorbate, and is negative for binding. A member that reacted in every start, or in effect in its lowest structure, is missing. Reactions weren't searched for and no barrier was calculated, so a member with no remark on a lower product may be only metastable too. Members can also differ in their cell, as each one's coverage shows, and unlike surfaces in their slab's thickness and in how fully they're ended."], "members": [{"member": "HCl", "note": "0.8 per nm²; no bond to the surface; its class is unchecked against measurements", "r²SCAN+rVV10": -0.16, "rev-vdW-DF2": -0.14, "RPBE-D3": -0.14, "HSE06-D3": -0.16, "ωB97M-V": -0.15}, {"member": "Cl2", "note": "0.8 per nm²; no bond to the surface; the search also met a lower product of a reaction, at -1.74 eV in r²SCAN+rVV10; its class is unchecked against measurements", "r²SCAN+rVV10": -0.19, "rev-vdW-DF2": -0.17, "RPBE-D3": -0.13, "HSE06-D3": -0.2, "ωB97M-V": -0.18}, {"member": "BCl3", "note": "0.8 per nm²; no bond to the surface; its class is unchecked against measurements", "r²SCAN+rVV10": -0.25, "rev-vdW-DF2": -0.22, "RPBE-D3": -0.21, "HSE06-D3": -0.29, "ωB97M-V": -0.28}], "agreement": {"margin": 0.05, "all methods": {"on_each_member's_sign": {"agree": 3, "disagree": 0}, "on_each_pair's_order": {"agree": 1, "disagree": 0, "too_close_to_tell": 2}}, "rev-vdW-DF2 against r²SCAN+rVV10": {"on_each_member's_sign": {"agree": 3, "disagree": 0}, "on_each_pair's_order": {"agree": 1, "disagree": 0, "too_close_to_tell": 2}, "mean_difference": 0.0233, "mean_absolute_difference_as_percent_of_the_mean_size": 11.7, "mean_absolute_difference_in_changes_between_members_as_percent_of_their_mean_size": 11.1}, "RPBE-D3 against r²SCAN+rVV10": {"on_each_member's_sign": {"agree": 3, "disagree": 0}, "on_each_pair's_order": {"agree": 2, "disagree": 0, "too_close_to_tell": 1}, "mean_difference": 0.04, "mean_absolute_difference_as_percent_of_the_mean_size": 20.0, "mean_absolute_difference_in_changes_between_members_as_percent_of_their_mean_size": 44.4}, "HSE06-D3 against r²SCAN+rVV10": {"on_each_member's_sign": {"agree": 3, "disagree": 0}, "on_each_pair's_order": {"agree": 2, "disagree": 0, "too_close_to_tell": 1}, "mean_difference": -0.0167, "mean_absolute_difference_as_percent_of_the_mean_size": 8.3, "mean_absolute_difference_in_changes_between_members_as_percent_of_their_mean_size": 44.4}, "ωB97M-V against r²SCAN+rVV10": {"on_each_member's_sign": {"agree": 3, "disagree": 0}, "on_each_pair's_order": {"agree": 2, "disagree": 0, "too_close_to_tell": 1}, "mean_difference": -0.00333, "mean_absolute_difference_as_percent_of_the_mean_size": 8.3, "mean_absolute_difference_in_changes_between_members_as_percent_of_their_mean_size": 44.4}}}]}